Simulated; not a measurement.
{"material": "amorphous Ge₃₈Sb₂₁Se₄₁", "family": "chalcogenide glasses", "design": {"Ge": 38, "As": 0, "Sb": 21, "Si": 0, "Ga": 0, "chalcogens": {"Se": 100}}, "nominal_atomic_percent": {"Ge": 38, "Sb": 21, "Se": 41.0}, "method": "One small cell of this glass, which a learned potential quenched from the melt. r²SCAN-D3 in the DFT code relaxed the atoms without spin, in a cell whose volume the potential had set, and HSE06 was run on the result. A gap lies between a cell's highest filled and lowest empty levels at Γ. The gap without tail states leaves about four orbitals per hundred atoms out of each band. The formation energy is from the elements' crystals, with no correction. The quench is many orders of magnitude faster than any real melt's, and the glass has no hydrogen or pores, so a deposited film may be denser or lighter. This composition may crystallise or unmix when it is really melted. In tests r²SCAN-D3 lowered the potential's resting cells by 20 to 75 meV/atom, so the potential's structures are approximate.", "check_against_measurements": "None of these values has been checked against measurements.", "atoms_in_the_cell": {"Ge": 31, "Sb": 18, "Se": 34}, "shows_crystalline_order": false, "formation_energy_ev_per_atom": -0.056, "r2scan_gap_ev": 0.709, "r2scan_gap_without_tail_states_ev": 1.26, "hse06_gap_ev": 0.969, "hse06_gap_without_tail_states_ev": 1.603, "relaxation": {"converged": true, "steps": 31, "energy_change_ev": -2.752, "largest_force_left_ev_per_angstrom": 0.04}, "structure_from_the_learned_potential": {"cubic_cell_side_angstrom": 13.312, "positions_angstrom": {"Ge": [[12.017, 8.399, 0.173], [7.32, 5.96, 7.242], [13.281, 8.128, 4.056], [5.437, 8.782, 12.472], [13.028, 5.828, 8.872], [2.269, 10.308, 0.162], [11.027, 10.309, 5.884], [11.545, 2.65, 10.065], [4.751, 12.823, 12.248], [10.343, 2.018, 12.297], [4.137, 12.899, 7.443], [6.615, 11.814, 10.902], [4.456, 13.204, 1.381], [3.984, 2.125, 5.26], [2.338, 0.182, 2.655], [3.258, 3.424, 1.065], [9.277, 3.418, 2.209], [4.358, 9.534, 1.357], [1.662, 2.532, 2.7], [8.08, 1.269, 2.331], [10.28, 3.68, 8.182], [12.726, 3.104, 1.989], [1.127, 11.272, 6.052], [1.224, 10.22, 3.772], [0.904, 2.621, 7.39], [3.574, 7.425, 6.959], [4.02, 9.576, 10.414], [10.767, 12.217, 2.845], [9.806, 9.717, 10.859], [11.991, 10.84, 13.176], [3.333, 8.906, 3.641]], "Sb": [[6.579, 2.878, 12.847], [0.558, 11.724, 1.692], [1.129, 8.114, 12.392], [8.346, 7.101, 1.676], [6.974, 2.273, 7.783], [5.455, 2.239, 2.185], [12.033, 11.271, 10.471], [5.24, 5.088, 10.146], [2.179, 2.651, 12.07], [3.653, 6.023, 0.7], [7.728, 8.826, 3.968], [8.745, 10.771, 7.265], [10.264, 12.86, 8.57], [11.503, 6.908, 2.345], [6.205, 6.202, 12.691], [2.628, 5.444, 11.296], [0.001, 8.542, 9.757], [4.666, 1.846, 10.945]], "Se": [[8.739, 7.276, 5.825], [10.466, 7.626, 11.856], [6.284, 0.197, 6.336], [9.323, 2.16, 6.629], [4.652, 9.263, 5.6], [7.997, 0.636, 13.303], [11.703, 5.155, 6.982], [6.157, 4.196, 6.149], [13.167, 5.261, 1.108], [7.562, 10.023, 12.226], [7.688, 5.012, 3.009], [2.773, 13.03, 4.995], [8.252, 0.139, 10.149], [9.251, 8.755, 8.768], [5.653, 10.719, 9.009], [9.698, 4.186, 13.275], [2.771, 11.622, 11.435], [11.124, 3.28, 3.718], [9.892, 11.549, 0.609], [10.307, 9.761, 3.63], [5.672, 7.266, 8.574], [1.809, 4.823, 8.337], [12.255, 12.397, 5.753], [2.328, 9.1, 8.583], [8.53, 5.044, 9.143], [2.078, 3.664, 4.734], [0.167, 1.371, 9.518], [3.392, 2.017, 7.746], [12.241, 1.397, 0.378], [12.334, 4.745, 10.898], [12.524, 8.497, 6.355], [8.669, 13.001, 3.937], [5.62, 11.354, 2.316], [2.052, 6.875, 4.109]]}}, "structure_relaxed_by_dft": {"cubic_cell_side_angstrom": 13.312, "positions_angstrom": {"Ge": [[12.325, 9.138, 13.284], [7.035, 5.681, 7.292], [0.099, 8.118, 4.071], [5.256, 8.851, 12.288], [13.265, 5.403, 8.818], [2.503, 10.189, 0.143], [11.019, 10.062, 6.046], [11.235, 2.739, 10.258], [4.729, 13.027, 12.327], [10.36, 2.549, 12.587], [4.518, 12.301, 6.888], [6.515, 11.886, 10.995], [4.455, 13.115, 1.478], [3.814, 1.954, 5.339], [2.078, 0.266, 2.375], [3.399, 3.454, 1.193], [9.115, 3.934, 2.25], [4.988, 9.054, 1.58], [1.565, 2.78, 2.702], [8.611, 1.417, 2.684], [10.024, 3.477, 8.234], [12.741, 3.732, 1.892], [1.526, 11.405, 6.367], [1.339, 10.23, 4.179], [0.526, 2.27, 7.517], [3.462, 6.612, 6.625], [3.602, 9.75, 10.372], [11.283, 12.061, 2.68], [9.67, 9.457, 10.878], [12.147, 11.754, 12.831], [3.329, 8.843, 3.548]], "Sb": [[6.669, 2.982, 13.167], [0.545, 11.447, 1.936], [1.202, 8.416, 11.862], [7.469, 7.74, 2.084], [6.693, 1.956, 7.602], [5.451, 2.144, 2.324], [11.634, 11.066, 10.287], [4.875, 5.184, 10.213], [2.488, 2.567, 12.146], [3.718, 6.092, 0.689], [7.279, 8.898, 4.708], [8.679, 10.427, 7.416], [10.054, 12.683, 8.628], [11.72, 7.453, 2.114], [6.202, 6.294, 12.525], [2.329, 5.506, 11.528], [13.287, 8.129, 8.907], [5.07, 1.962, 11.041]], "Se": [[8.504, 6.888, 5.87], [10.557, 7.804, 12.265], [6.588, 0.008, 5.927], [9.16, 2.161, 6.54], [4.748, 8.759, 5.56], [8.552, 1.084, 0.105], [11.963, 4.327, 7.056], [5.816, 4.03, 6.102], [13.297, 5.802, 0.811], [7.562, 10.078, 12.187], [7.161, 5.249, 2.843], [2.639, 13.1, 4.66], [8.062, 0.211, 10.163], [9.031, 8.349, 8.911], [5.487, 10.926, 9.07], [9.72, 4.693, 0.023], [2.713, 11.887, 11.586], [11.128, 4.34, 3.561], [10.021, 11.67, 0.721], [10.411, 10.051, 3.725], [5.468, 7.108, 8.465], [1.957, 4.182, 8.424], [12.395, 11.938, 6.506], [2.232, 8.562, 7.773], [8.377, 4.945, 9.146], [1.78, 3.397, 4.97], [12.92, 1.234, 9.722], [3.685, 1.209, 7.772], [12.407, 1.952, 0.312], [12.174, 4.86, 10.838], [12.058, 7.854, 6.131], [10.906, 0.861, 3.617], [5.786, 11.301, 2.379], [2.104, 6.752, 3.901]]}}, "run_times": ["a learned potential's quench at 0.5 K/ps in LAMMPS, 4 melts to a run, 4 runs (400 atoms): 5,641 to 7,842 s each on 4 vCPUs (AMD EPYC).", "a learned potential's quench of 6 small cells in LAMMPS (78 atoms): 261 s on 4 vCPUs (AMD EPYC).", "r²SCAN-D3 relaxation, 6 runs (78 to 83 atoms): 113 to 517 s each on 16 vCPUs (Intel Xeon).", "r²SCAN-D3 single point, 6 runs (78 to 83 atoms): 12 to 19 s each on 16 vCPUs (Intel Xeon).", "HSE06 single point, 6 runs (78 to 83 atoms): 37 to 75 s each on 16 vCPUs (Intel Xeon)."]}